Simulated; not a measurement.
{"property": "segregation of a dopant, solute or vacancy to a planar fault", "host": "AlAs", "host_structure": "zinc-blende", "fault": "intrinsic stacking fault on (1 1 1)", "guest": "N on a site of As, neutral", "series": ["Guests on sites of As at the intrinsic stacking fault on (1 1 1) in zinc-blende AlAs"], "definition": "A segregation energy is that of the cell with the guest at a site, less that with it at the reference, 12.7 Å from the fault's middle. A negative one means that the fault binds the guest. The record is for this charge alone, which needn't be the stable one.", "method": "r²SCAN, with plane waves and PAW, in a fixed periodic cell of 192 sites, in which the faults lie 26 Å apart and the guest 13.9 Å from its images. The learned potential PET-MAD, which knows no charge, relaxed 20 starts, with the guest or its neighbours pushed off each site. r²SCAN relaxed every atom, from each ideal site, shaken and without symmetry. The plane waves faded out smoothly about a cutoff of 510 eV, with Gaussian smearing of 0.01 eV, and energies are taken to zero width. The k-mesh was 2×2×1, shifted off Γ. The DFT code's search for lower electronic states ran on each final structure, and included magnetic ones. HSE06 and PBEsol repeated the main sites as single points on r²SCAN's structures, at 480 and 480 eV. The structures were scaled by 0.999 for PBEsol, which brings the pure host to that functional's own volume. There is no spin–orbit coupling, and no vibration or temperature. Neighbours are listed out to 3.00 Å, or to 1.22 times the nearest one's distance if that is more.", "known_errors": "No segregation energy has been checked against a measurement. Wider or longer cells moved ten guests' energies by 0.003 eV (3%) on average, and at most by 0.019. A search with about three times the starts, and harder shakes, changed one of 32 cases drawn at random by over 0.01 eV: an interstitial H, by 0.08. None of those guests had a lone pair.", "segregation_energy_on_the_site_nearest_the_fault's_middle_eV": {"r2SCAN": 0.007, "HSE06": -0.008, "PBEsol": -0.007}, "agreement": "Every method is within 0.01 of zero.", "lowest_site_near_the_fault": {"height_ang": 2.88, "segregation_energy_eV": {"r2SCAN": -0.004, "HSE06": -0.018, "PBEsol": -0.016}}, "sites": [{"height_ang": -0.41, "segregation_energy_eV": {"r2SCAN": 0.007, "HSE06": -0.008, "PBEsol": -0.007}, "r2SCAN": {"without_the_guest": {"stacking": "hexagonal", "neighbours_ang": "3 Al at 2.461, 1 Al at 2.467", "bader_charge_e": -2.11}, "neighbours_ang": "4 Al at 2.026", "move_off_the_site_ang": 0.0, "bader_charge_e": -2.46, "gap_on_a_mesh_that_misses_the_band_edges_eV": 2.0}}, {"height_ang": 2.88, "segregation_energy_eV": {"r2SCAN": -0.004, "HSE06": -0.018, "PBEsol": -0.016}, "r2SCAN": {"without_the_guest": {"stacking": "hexagonal", "neighbours_ang": "3 Al at 2.459, 1 Al at 2.467", "bader_charge_e": -2.11}, "neighbours_ang": "4 Al at 2.026", "move_off_the_site_ang": 0.01, "bader_charge_e": -2.46, "gap_on_a_mesh_that_misses_the_band_edges_eV": 2.03}}, {"height_ang": -3.7, "segregation_energy_eV": {"r2SCAN": 0.015}, "r2SCAN": {"without_the_guest": {"stacking": "cubic", "neighbours_ang": "4 Al at 2.461", "bader_charge_e": -2.11}, "neighbours_ang": "1 Al at 2.023, 3 Al at 2.028", "move_off_the_site_ang": 0.01, "bader_charge_e": -2.46, "gap_on_a_mesh_that_misses_the_band_edges_eV": 2.01}}, {"height_ang": -10.26, "segregation_energy_eV": {"r2SCAN": 0.001}, "r2SCAN": {"without_the_guest": {"stacking": "cubic", "neighbours_ang": "4 Al at 2.459", "bader_charge_e": -2.11}, "neighbours_ang": "1 Al at 2.023, 3 Al at 2.028", "move_off_the_site_ang": 0.0, "bader_charge_e": -2.46, "gap_on_a_mesh_that_misses_the_band_edges_eV": 1.99}}, {"height_ang": 12.71, "role": "the reference", "stands_at_eV": 0.0, "r2SCAN": {"without_the_guest": {"stacking": "cubic", "neighbours_ang": "4 Al at 2.459", "bader_charge_e": -2.11}, "neighbours_ang": "1 Al at 2.023, 3 Al at 2.028", "move_off_the_site_ang": 0.0, "bader_charge_e": -2.46, "gap_on_a_mesh_that_misses_the_band_edges_eV": 1.99}}], "change_in_the_fault's_energy_for_each_percent_of_those_sites_mJ_per_m2": {"about": "It's an estimate for dilute guests spread at random, with no segregation. One part sums the energies on the 3 atomic planes of As nearest the fault, and is uncertain by about 0.2, from the reference alone. The other is from the fault's own stress, as each per cent changes the lattice by −0.25%, taken as alike along all axes.", "r2SCAN": -1.0, "its_parts": {"from_the_sites": 0.2, "from_the_lattice": -1.2}}, "relaxation_volume_at_the_reference_from_the_cell's_pressure_r2SCAN_ang3": -34.4, "clean_fault_r2SCAN": {"energy_mJ_per_m2": 27.0, "expansion_along_the_normal_ang": 0.024, "volume_for_each_site_ang3": 22.91}, "perfect_crystal_r2SCAN": {"space_group": "F-43m (216)", "unstrained_cell_to_which_the_indices_refer": {"a_ang": 5.679, "b_ang": 5.679, "c_ang": 5.679, "alpha": 90.0, "beta": 90.0, "gamma": 90.0}, "bulk_modulus_at_fixed_shape_and_sites_GPa": 76, "unstrained_gap_eV": 1.81}, "structures_r2SCAN": {"about": "The atoms are those nearest the guest, in Å from it, with z along the fault's normal.", "cell_ang": [[12.047, -6.955, 0.0], [0.0, 13.91, 0.0], [0.0, 0.0, 26.253]], "at_a_height_of_-0.41_ang": ["N 0.000 0.000 0.000", "Al 0.000 0.000 -2.024", "Al 1.655 0.956 0.672", "Al 0.000 -1.912 0.672", "Al -1.656 0.956 0.672", "As 1.940 1.120 -3.174", "As 0.000 -2.240 -3.174", "As -1.940 1.120 -3.174", "As 1.942 1.121 3.174", "As 0.000 -2.242 3.174", "As -1.942 1.121 3.174", "As 1.940 3.370 0.000", "As 3.889 -0.005 0.000", "As -1.948 -3.366 0.000", "As 1.949 -3.366 0.000", "As -3.889 -0.005 0.000", "As -1.940 3.370 0.000", "Al 0.000 0.000 4.153"], "at_the_reference": ["N 0.000 0.000 0.000", "Al 0.000 0.000 -2.023", "Al -1.657 -0.957 0.673", "Al 0.000 1.914 0.672", "Al 1.657 -0.957 0.672", "As 1.937 1.118 -3.166", "As 0.000 -2.236 -3.166", "As -1.937 1.118 -3.166", "As -1.945 -1.123 3.160", "As 0.000 2.246 3.160", "As 1.945 -1.123 3.160", "As -1.948 -3.369 0.005", "As 1.943 3.372 0.005", "As 3.892 -0.003 0.005", "As 1.948 -3.369 0.005", "As -3.892 -0.003 0.005", "As -1.943 3.372 0.005"]}, "run_times": ["r²SCAN relaxation of the perfect crystal, in the DFT code (2 atoms): 7 s on 8 vCPUs (AMD EPYC).", "r²SCAN relaxation of a fault, with single points of it and of the perfect crystal, in the DFT code (16 atoms): 43 s on 16 vCPUs (AMD EPYC).", "a search of a guest's sites and forms on the learned potential PET-MAD (192 atoms): 84 s on 16 vCPUs (Intel Xeon).", "r²SCAN runs of the wide cell without a guest, in the DFT code, 2 runs (192 atoms): 41 to 117 s each on 16 vCPUs (AMD EPYC).", "r²SCAN relaxation and single point of a guest at one site, in the DFT code, 5 runs (192 atoms): 426 to 728 s each on 16 vCPUs (AMD EPYC, AMD EPYC 9755, Intel Xeon).", "HSE06 single points on r²SCAN's structures, in the DFT code (192 atoms): 75 s on one H100.", "PBEsol search for the perfect crystal's volume, in the DFT code (2 atoms): 4 s on 8 vCPUs (AMD EPYC).", "PBEsol single points on r²SCAN's structures, in the DFT code, 3 runs (192 atoms): 258 to 423 s each on 16 vCPUs (AMD EPYC 9755, Intel Xeon 6975P-C)."]}